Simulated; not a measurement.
{"material": "R-3m YOF(0001) on Cmce P(010)", "family": "junctions of semiconductors and insulators", "design": {"substrate": "P", "film": "YOF", "fit": 1}, "method": "One abrupt interface between two stoichiometric slabs in vacuum, at 0 K, with the film strained to the substrate. Indices are on the axes of each space group's standard setting. Each crystal was relaxed beforehand in r²SCAN+rVV10 in VASP. The learned potential PET-MAD ranked its faces and endings, and with D3 chose the arrangement, and but for magnetic metals and some other magnets set the film's thinning and inner displacements and each slab's far face, which DFT holds as they are. r²SCAN+rVV10 in our DFT code (PAW, 480 eV, dipole correction) relaxed up to 6 Å on each side of the interface, and the same atoms of each slab alone, for up to three pairs of endings. The values are those of the pair with the highest work of separation less the cost of its two cuts, which is the potential's less what the bare slabs gain in DFT. Band edges are those of the unstrained bulk crystals in HSE06, plus any spin–orbit shift from r²SCAN in VASP, lined up by the atoms' potentials in each slab's middle, and followed to the interface along any field there.", "check_against_measurements": {"summary": "The valence offsets were compared with published measurements on 103 pairs, whatever face was measured, and the conduction offsets on 40, many of them derived from measured gaps. They were 0.91 and 0.93 eV off (root mean square). Half of the valence offsets were within 0.38 eV, but 19 missed by over 1 eV, and the worst by 3.9 eV. Sorted afterwards, those with a face that is said to be made neutral by a partly filled plane, or with a warning of a field, did no better than predicting no change, and those with a gap of over 6 eV were about 1.2 eV off. The work and the dipole are unchecked. About a fifth of the library was added after this comparison: most of its magnets, ordered alloys and semimetals, every crystal of over 24 atoms, and those with Pr, Nd or a noble gas.", "properties": {"valence offset": {"bar": "missed, with a mean error in a change of 0.92 eV, against a bar of 0.35 and 1.76 for predicting no change", "least_change_taken_as_resolved": "0.95 eV"}, "conduction offset": {"bar": "missed, with a mean error in a change of 0.70 eV, against a bar of 0.35 and 1.42 for predicting no change", "least_change_taken_as_resolved": "0.95 eV"}}}, "known_limit": "Our DFT code often warns that a k-mesh, which is shifted off Γ, lacks the crystal's symmetry. For 107 bulk crystals with that warning, the HSE06 gaps were within 0.1 eV of VASP's. Its effect on the slabs is untested.", "warnings": ["Nothing tests how far the two crystals would react in time, or whether this interface could be grown. Other faces, endings or oxygen contents can give very different values."], "caution": "Some of these results are doubtful; see the notes after them.", "substrate": {"formula": "P", "space_group": "Cmce", "lattice_lengths_A": [3.287, 10.659, 4.484], "face": "(010)", "cells_in_the_ending": 1, "outer_planes_before_relaxing": "P₂, P₂ at 2.1 Å", "hse06_gap_eV": 0.39, "r2scan_rvv10_gap_without_spin_orbit_coupling_eV": 0.01, "spin_orbit_coupling_included": false, "bare_ionisation_energy_eV": 4.66, "bare_electron_affinity_eV": 4.27}, "film": {"formula": "YOF", "space_group": "R-3m", "lattice_lengths_A": [3.786, 3.786, 18.832], "face": "(0001)", "cells_in_the_ending": 1, "outer_planes_before_relaxing": "F, Y at 1.0 Å, O at 1.6 Å", "on_the_relaxed_bare_face": "each element's outermost atom lies at a depth of 0.0 Å for F, 1.0 Å for Y and 1.6 Å for O", "note": "The lattice lengths are the unstrained crystal's, and the bare levels the strained film's.", "hse06_gap_eV": 6.66, "r2scan_rvv10_gap_without_spin_orbit_coupling_eV": 5.47, "spin_orbit_coupling_included": true, "bare_ionisation_energy_eV": 7.5, "bare_electron_affinity_eV": 0.84}, "fit": "7 cells of YOF(0001) on 6 of P(010), with [10-10] along [100], in 88.4 Å² and 246 atoms; the film is strained by +1.5% and +0.2% in the plane and −0.8% along its normal", "values": {"valence_offset_eV": -2.92, "conduction_offset_eV": 3.35, "work_of_separation_J_per_m2": 0.29, "shortest_distance_across_A": 3.0, "interface_dipole_eV": -0.08, "alignment": "straddling (type I), with the lower conduction edge in P and the higher valence edge in P"}, "standard_errors": {}, "definitions": {"valence_offset_eV": "The film's valence edge less the substrate's.", "conduction_offset_eV": "The film's conduction edge less the substrate's.", "work_of_separation_J_per_m2": "The energy to part the interface into two relaxed slabs, with the film still strained.", "shortest_distance_across_A": "The shortest distance between an atom of the substrate and one of the film.", "interface_dipole_eV": "How far joining raises the film's levels against the substrate's, from where a common vacuum level puts them."}, "search": ["the learned potential PET-MAD, with D3's dispersion, relaxed 32 placings, and has a work of separation of 0.35 J/m² for this one", "P ends, before relaxing and in one cell of its face, in P₂, P₂ at 2.1 Å", "YOF ends, before relaxing and in one cell of its face, in F, Y at 1.0 Å, O at 1.6 Å"], "other_endings": [], "bonding": "shortest distance across 3.00 Å (F–P, the film's atom first); contacts within 1.17 times their covalent radii and 0.7 Å of both atoms' shortest: none", "structure": {"cell_A": [[-6.574, 0.0, 0.0], [-3.287, -13.451, 0.0], [0.0, 0.0, 57.6]], "symbols": "P P P P P P P P P P P P P P P P P P P P P P P P P P P P P P P P P P P P P P P P P P P P P P P P P P P P P P P P P P P P P P P P P P P P P P P P P P P P P P P P P P P P P P P P P P P P P P P P P P P P P P P P P P P P P P P P P P P P P P P P F Y O O Y F F Y O O Y F F Y O O Y F F Y O O Y F F Y O O Y F F Y O O Y F F Y O O Y F F Y O O Y F F Y O O Y F F Y O O Y F F Y O O Y F F Y O O Y F F Y O O Y F F Y O O Y F F Y O O Y F F Y O O Y F F Y O O Y F F Y O O Y F F Y O O Y F F Y O O Y F F Y O O Y F", "substrate_atoms": 120, "positions_from_the_learned_potential_A": [[-4.94, -7.07, 6.99], [-6.58, -8.53, 6.98], [-4.94, -6.29, 9.08], [-6.58, -4.83, 9.07], [-6.57, -7.11, 12.29], [-4.93, -8.58, 12.29], [-6.57, -6.34, 14.4], [-4.93, -4.87, 14.4], [-4.93, -7.11, 17.62], [-6.57, -8.58, 17.62], [-4.93, -6.34, 19.73], [-6.57, -4.87, 19.73], [-6.57, -7.11, 22.95], [-4.93, -8.58, 22.95], [-6.57, -6.34, 25.06], [-4.93, -4.87, 25.06], [-4.92, -7.2, 28.29], [-6.57, -8.67, 28.28], [-4.91, -6.42, 30.38], [-6.58, -4.97, 30.4], [-4.94, -2.59, 6.99], [-6.58, -4.05, 6.98], [-4.94, -1.81, 9.08], [-6.58, -0.35, 9.07], [-6.57, -2.63, 12.29], [-4.93, -4.1, 12.29], [-6.57, -1.85, 14.4], [-4.93, -0.39, 14.4], [-4.93, -2.63, 17.62], [-6.57, -4.1, 17.62], [-4.93, -1.85, 19.73], [-6.57, -0.39, 19.73], [-6.57, -2.63, 22.95], [-4.93, -4.1, 22.95], [-6.57, -1.85, 25.06], [-4.93, -0.39, 25.06], [-4.93, -2.71, 28.29], [-6.56, -4.19, 28.31], [-4.9, -1.94, 30.38], [-6.57, -0.5, 30.4], [-8.23, -7.07, 6.99], [-3.3, -8.53, 6.98], [-1.65, -6.29, 9.08], [-3.3, -4.83, 9.07], [-3.29, -7.11, 12.29], [-8.22, -8.58, 12.29], [-3.29, -6.34, 14.4], [-1.64, -4.87, 14.4], [-8.22, -7.11, 17.62], [-3.29, -8.58, 17.62], [-1.64, -6.34, 19.73], [-3.29, -4.87, 19.73], [-3.29, -7.11, 22.95], [-8.22, -8.58, 22.95], [-3.29, -6.34, 25.06], [-1.64, -4.87, 25.06], [-8.21, -7.2, 28.24], [-3.28, -8.66, 28.28], [-1.65, -6.45, 30.34], [-3.26, -4.95, 30.34], [-1.65, -2.59, 6.99], [-3.3, -4.05, 6.98], [-1.65, -1.81, 9.08], [-3.3, -0.35, 9.07], [-3.29, -2.63, 12.29], [-1.64, -4.1, 12.29], [-3.29, -1.85, 14.4], [-1.64, -0.39, 14.4], [-1.64, -2.63, 17.62], [-3.29, -4.1, 17.62], [-1.64, -1.85, 19.73], [-3.29, -0.39, 19.73], [-3.29, -2.63, 22.95], [-1.64, -4.1, 22.95], [-3.29, -1.85, 25.06], [-1.64, -0.39, 25.06], [-1.63, -2.72, 28.23], [-3.28, -4.18, 28.24], [-1.66, -1.96, 30.32], [-3.27, -0.45, 30.33], [-4.94, -11.56, 6.99], [-6.58, -13.01, 6.98], [-4.94, -10.78, 9.08], [-6.58, -9.31, 9.07], [-6.57, -11.6, 12.29], [-4.93, -13.06, 12.29], [-6.57, -10.82, 14.4], [-4.93, -9.35, 14.4], [-4.93, -11.6, 17.62], [-6.57, -13.06, 17.62], [-4.93, -10.82, 19.73], [-6.57, -9.35, 19.73], [-6.57, -11.6, 22.95], [-4.93, -13.06, 22.95], [-6.57, -10.82, 25.06], [-4.93, -9.35, 25.06], [-4.92, -11.68, 28.26], [-6.57, -13.14, 28.24], [-4.93, -10.9, 30.35], [-6.57, -9.43, 30.37], [-8.23, -11.56, 6.99], [-3.3, -13.01, 6.98], [-8.23, -10.78, 9.08], [-3.3, -9.31, 9.07], [-3.29, -11.6, 12.29], [-8.22, -13.06, 12.29], [-3.29, -10.82, 14.4], [-8.22, -9.35, 14.4], [-8.22, -11.6, 17.62], [-3.29, -13.06, 17.62], [-8.22, -10.82, 19.73], [-3.29, -9.35, 19.73], [-3.29, -11.6, 22.95], [-8.22, -13.06, 22.95], [-3.29, -10.82, 25.06], [-8.22, -9.35, 25.06], [-8.21, -11.68, 28.27], [-3.28, -13.15, 28.31], [-8.2, -10.93, 30.37], [-3.27, -9.46, 30.37], [-6.4, -4.32, 50.62], [-0.93, -2.4, 49.58], [-5.3, -2.4, 49.02], [-0.94, -2.4, 47.33], [-2.03, -0.48, 46.78], [-6.41, -4.32, 45.74], [-2.04, -4.32, 44.38], [-6.42, -4.32, 43.35], [-0.94, -2.4, 42.8], [-6.42, -4.32, 41.08], [-0.94, -2.4, 40.54], [-5.32, -2.4, 39.51], [-0.95, -2.4, 38.12], [-2.05, -0.48, 37.09], [-6.43, -4.32, 36.53], [-2.06, -4.33, 34.84], [-6.43, -4.32, 34.29], [-0.95, -2.39, 33.27], [-3.11, -6.24, 50.62], [-4.22, -4.32, 49.58], [-2.02, -4.32, 49.02], [-4.22, -4.32, 47.33], [-5.31, -2.4, 46.78], [-3.13, -6.25, 45.74], [-5.32, -6.25, 44.38], [-3.13, -6.25, 43.35], [-4.22, -4.32, 42.8], [-3.13, -6.25, 41.08], [-4.22, -4.32, 40.54], [-2.03, -4.32, 39.51], [-4.24, -4.32, 38.11], [-5.34, -2.4, 37.09], [-3.14, -6.25, 36.53], [-5.35, -6.25, 34.85], [-3.15, -6.25, 34.3], [-4.27, -4.33, 33.26], [-3.11, -10.08, 50.62], [-4.22, -8.17, 49.58], [-2.02, -8.17, 49.02], [-4.22, -8.17, 47.33], [-5.31, -6.25, 46.78], [-3.13, -10.09, 45.74], [-5.32, -10.09, 44.38], [-3.13, -10.09, 43.35], [-4.22, -8.17, 42.8], [-3.13, -10.09, 41.08], [-4.22, -8.17, 40.54], [-2.03, -8.17, 39.51], [-4.24, -8.17, 38.11], [-5.34, -6.25, 37.09], [-3.14, -10.09, 36.53], [-5.35, -10.09, 34.84], [-3.15, -10.09, 34.3], [-4.26, -8.17, 33.27], [-6.4, -8.16, 50.62], [-7.5, -6.25, 49.58], [-5.3, -6.25, 49.02], [-7.51, -6.25, 47.33], [-2.03, -4.32, 46.78], [-6.41, -8.17, 45.74], [-2.04, -8.17, 44.38], [-6.42, -8.17, 43.35], [-7.51, -6.25, 42.8], [-6.42, -8.17, 41.08], [-7.51, -6.25, 40.54], [-5.32, -6.25, 39.51], [-7.52, -6.25, 38.11], [-2.05, -4.32, 37.09], [-6.43, -8.17, 36.53], [-2.05, -8.17, 34.84], [-6.43, -8.17, 34.29], [-7.52, -6.24, 33.25], [-6.4, -0.48, 50.62], [-4.22, -12.01, 49.58], [-8.59, -12.01, 49.02], [-4.22, -12.01, 47.33], [-5.31, -10.09, 46.78], [-6.41, -0.48, 45.74], [-2.04, -0.48, 44.38], [-6.42, -0.48, 43.35], [-4.22, -12.01, 42.8], [-6.42, -0.48, 41.08], [-4.22, -12.01, 40.54], [-8.61, -12.01, 39.51], [-4.24, -12.01, 38.11], [-5.34, -10.09, 37.09], [-6.43, -0.48, 36.53], [-2.07, -0.49, 34.84], [-6.43, -0.48, 34.3], [-4.24, -12.01, 33.28], [-6.4, -12.01, 50.62], [-7.5, -10.09, 49.58], [-5.3, -10.09, 49.02], [-7.51, -10.09, 47.33], [-2.03, -8.17, 46.78], [-6.41, -12.01, 45.74], [-8.61, -12.01, 44.38], [-6.42, -12.01, 43.35], [-7.51, -10.09, 42.8], [-6.42, -12.01, 41.08], [-7.51, -10.09, 40.54], [-5.32, -10.09, 39.51], [-7.53, -10.09, 38.11], [-2.05, -8.17, 37.09], [-6.43, -12.01, 36.53], [-8.62, -12.01, 34.85], [-6.43, -12.02, 34.3], [-7.54, -10.09, 33.24], [-3.11, -2.4, 50.62], [-4.22, -0.48, 49.58], [-2.02, -0.48, 49.02], [-4.22, -0.48, 47.33], [-8.6, -12.01, 46.78], [-3.13, -2.4, 45.74], [-5.32, -2.4, 44.38], [-3.13, -2.4, 43.35], [-4.22, -0.48, 42.8], [-3.13, -2.4, 41.08], [-4.22, -0.48, 40.54], [-2.03, -0.48, 39.51], [-4.24, -0.48, 38.11], [-8.62, -12.01, 37.09], [-3.14, -2.41, 36.53], [-5.34, -2.4, 34.85], [-3.15, -2.41, 34.3], [-4.26, -0.49, 33.24]], "relaxed_positions_A": [[-4.94, -7.07, 6.99], [-6.58, -8.53, 6.98], [-4.94, -6.29, 9.08], [-6.58, -4.83, 9.07], [-6.57, -7.11, 12.29], [-4.93, -8.58, 12.29], [-6.57, -6.34, 14.4], [-4.93, -4.87, 14.4], [-4.93, -7.11, 17.62], [-6.57, -8.58, 17.62], [-4.93, -6.34, 19.73], [-6.57, -4.87, 19.73], [-6.57, -7.11, 22.95], [-4.93, -8.58, 22.95], [-6.57, -6.34, 25.06], [-4.93, -4.87, 25.06], [-4.93, -7.19, 28.3], [-6.57, -8.67, 28.28], [-4.92, -6.41, 30.41], [-6.58, -4.96, 30.43], [-4.94, -2.59, 6.99], [-6.58, -4.05, 6.98], [-4.94, -1.81, 9.08], [-6.58, -0.35, 9.07], [-6.57, -2.63, 12.29], [-4.93, -4.1, 12.29], [-6.57, -1.85, 14.4], [-4.93, -0.39, 14.4], [-4.93, -2.63, 17.62], [-6.57, -4.1, 17.62], [-4.93, -1.85, 19.73], [-6.57, -0.39, 19.73], [-6.57, -2.63, 22.95], [-4.93, -4.1, 22.95], [-6.57, -1.85, 25.06], [-4.93, -0.39, 25.06], [-4.93, -2.7, 28.3], [-6.56, -4.18, 28.31], [-4.9, -1.94, 30.41], [-6.57, -0.49, 30.43], [-8.23, -7.07, 6.99], [-3.3, -8.53, 6.98], [-1.65, -6.29, 9.08], [-3.3, -4.83, 9.07], [-3.29, -7.11, 12.29], [-8.22, -8.58, 12.29], [-3.29, -6.34, 14.4], [-1.64, -4.87, 14.4], [-8.22, -7.11, 17.62], [-3.29, -8.58, 17.62], [-1.64, -6.34, 19.73], [-3.29, -4.87, 19.73], [-3.29, -7.11, 22.95], [-8.22, -8.58, 22.95], [-3.29, -6.34, 25.06], [-1.64, -4.87, 25.06], [-8.21, -7.19, 28.25], [-3.28, -8.66, 28.3], [-1.65, -6.44, 30.36], [-3.26, -4.94, 30.37], [-1.65, -2.59, 6.99], [-3.3, -4.05, 6.98], [-1.65, -1.81, 9.08], [-3.3, -0.35, 9.07], [-3.29, -2.63, 12.29], [-1.64, -4.1, 12.29], [-3.29, -1.85, 14.4], [-1.64, -0.39, 14.4], [-1.64, -2.63, 17.62], [-3.29, -4.1, 17.62], [-1.64, -1.85, 19.73], [-3.29, -0.39, 19.73], [-3.29, -2.63, 22.95], [-1.64, -4.1, 22.95], [-3.29, -1.85, 25.06], [-1.64, -0.39, 25.06], [-1.63, -2.71, 28.24], [-3.28, -4.18, 28.26], [-1.65, -1.95, 30.36], [-3.27, -0.45, 30.37], [-4.94, -11.56, 6.99], [-6.58, -13.01, 6.98], [-4.94, -10.78, 9.08], [-6.58, -9.31, 9.07], [-6.57, -11.6, 12.29], [-4.93, -13.06, 12.29], [-6.57, -10.82, 14.4], [-4.93, -9.35, 14.4], [-4.93, -11.6, 17.62], [-6.57, -13.06, 17.62], [-4.93, -10.82, 19.73], [-6.57, -9.35, 19.73], [-6.57, -11.6, 22.95], [-4.93, -13.06, 22.95], [-6.57, -10.82, 25.06], [-4.93, -9.35, 25.06], [-4.92, -11.68, 28.27], [-6.57, -13.15, 28.26], [-4.94, -10.9, 30.38], [-6.57, -9.42, 30.4], [-8.23, -11.56, 6.99], [-3.3, -13.01, 6.98], [-8.23, -10.78, 9.08], [-3.3, -9.31, 9.07], [-3.29, -11.6, 12.29], [-8.22, -13.06, 12.29], [-3.29, -10.82, 14.4], [-8.22, -9.35, 14.4], [-8.22, -11.6, 17.62], [-3.29, -13.06, 17.62], [-8.22, -10.82, 19.73], [-3.29, -9.35, 19.73], [-3.29, -11.6, 22.95], [-8.22, -13.06, 22.95], [-3.29, -10.82, 25.06], [-8.22, -9.35, 25.06], [-8.21, -11.67, 28.27], [-3.28, -13.15, 28.32], [-8.2, -10.92, 30.39], [-3.27, -9.45, 30.4], [-6.4, -4.32, 50.59], [-0.93, -2.41, 49.55], [-5.3, -2.4, 48.99], [-0.94, -2.4, 47.31], [-2.03, -0.48, 46.76], [-6.42, -4.33, 45.71], [-2.04, -4.33, 44.35], [-6.42, -4.33, 43.32], [-0.94, -2.4, 42.78], [-6.42, -4.33, 41.06], [-0.94, -2.4, 40.52], [-5.32, -2.4, 39.48], [-0.95, -2.4, 38.12], [-2.05, -0.48, 37.09], [-6.43, -4.32, 36.53], [-2.06, -4.33, 34.85], [-6.43, -4.32, 34.3], [-0.95, -2.4, 33.28], [-3.11, -6.24, 50.59], [-4.22, -4.33, 49.55], [-2.02, -4.33, 48.99], [-4.22, -4.33, 47.31], [-5.31, -2.4, 46.76], [-3.13, -6.25, 45.71], [-5.33, -6.25, 44.35], [-3.13, -6.25, 43.32], [-4.22, -4.33, 42.78], [-3.13, -6.25, 41.06], [-4.23, -4.33, 40.52], [-2.03, -4.33, 39.48], [-4.24, -4.33, 38.12], [-5.34, -2.4, 37.09], [-3.14, -6.25, 36.54], [-5.35, -6.25, 34.86], [-3.15, -6.25, 34.31], [-4.27, -4.34, 33.27], [-3.11, -10.09, 50.59], [-4.22, -8.17, 49.55], [-2.02, -8.17, 48.99], [-4.22, -8.17, 47.31], [-5.31, -6.25, 46.76], [-3.13, -10.09, 45.71], [-5.33, -10.09, 44.35], [-3.13, -10.09, 43.32], [-4.22, -8.17, 42.78], [-3.13, -10.09, 41.06], [-4.23, -8.17, 40.52], [-2.03, -8.17, 39.48], [-4.24, -8.17, 38.12], [-5.34, -6.25, 37.09], [-3.14, -10.09, 36.54], [-5.35, -10.09, 34.85], [-3.15, -10.09, 34.31], [-4.26, -8.17, 33.29], [-6.4, -8.17, 50.59], [-7.5, -6.25, 49.55], [-5.3, -6.25, 48.99], [-7.51, -6.25, 47.31], [-2.03, -4.33, 46.76], [-6.42, -8.17, 45.71], [-2.04, -8.17, 44.35], [-6.42, -8.17, 43.32], [-7.51, -6.25, 42.78], [-6.42, -8.17, 41.06], [-7.51, -6.25, 40.52], [-5.32, -6.25, 39.48], [-7.53, -6.25, 38.12], [-2.05, -4.33, 37.09], [-6.43, -8.17, 36.54], [-2.06, -8.17, 34.85], [-6.43, -8.17, 34.3], [-7.53, -6.24, 33.27], [-6.4, -0.48, 50.59], [-4.22, -12.01, 49.55], [-8.59, -12.01, 48.99], [-4.22, -12.01, 47.31], [-5.31, -10.09, 46.76], [-6.42, -0.48, 45.71], [-2.04, -0.48, 44.35], [-6.42, -0.48, 43.32], [-4.22, -12.01, 42.78], [-6.42, -0.48, 41.06], [-4.23, -12.01, 40.52], [-8.61, -12.01, 39.48], [-4.24, -12.01, 38.12], [-5.34, -10.09, 37.09], [-6.43, -0.48, 36.53], [-2.07, -0.49, 34.85], [-6.44, -0.48, 34.3], [-4.24, -12.01, 33.29], [-6.4, -12.01, 50.59], [-7.5, -10.09, 49.55], [-5.3, -10.09, 48.99], [-7.51, -10.09, 47.31], [-2.03, -8.17, 46.76], [-6.42, -12.01, 45.71], [-8.61, -12.01, 44.35], [-6.42, -12.01, 43.32], [-7.51, -10.09, 42.78], [-6.42, -12.01, 41.06], [-7.51, -10.09, 40.52], [-5.32, -10.09, 39.48], [-7.53, -10.09, 38.12], [-2.05, -8.17, 37.09], [-6.43, -12.01, 36.54], [-8.63, -12.01, 34.85], [-6.43, -12.02, 34.3], [-7.54, -10.09, 33.26], [-3.11, -2.4, 50.59], [-4.22, -0.48, 49.55], [-2.02, -0.48, 48.99], [-4.22, -0.48, 47.31], [-8.6, -12.01, 46.76], [-3.13, -2.4, 45.71], [-5.33, -2.4, 44.35], [-3.13, -2.4, 43.32], [-4.22, -0.48, 42.78], [-3.13, -2.41, 41.06], [-4.23, -0.48, 40.52], [-2.03, -0.48, 39.48], [-4.24, -0.48, 38.12], [-8.62, -12.01, 37.09], [-3.14, -2.41, 36.54], [-5.34, -2.4, 34.86], [-3.15, -2.41, 34.3], [-4.27, -0.49, 33.26]], "largest_force_eV_per_A": 0.042}, "notes_on_the_results": {"warnings": ["r²SCAN all but closes P's gap, so its edges are less sure."]}, "run_times": ["structure search with the learned potential PET-MAD and D3 (246 atoms): 701 s on 16 vCPUs (AMD EPYC).", "r²SCAN+rVV10 potentials and edges of a bulk crystal in our DFT code, 2 runs (4 to 6 atoms): 6 to 11 s each on 16 vCPUs (AMD EPYC).", "HSE06 band edges of a bulk crystal in our DFT code, 2 runs (4 to 6 atoms): 7 to 9 s each on 16 vCPUs (AMD EPYC).", "r²SCAN+rVV10 relaxation of a slab in our DFT code, 3 runs (120 to 246 atoms): 144 to 1,076 s each on 16 vCPUs (AMD EPYC, Intel Xeon).", "r²SCAN+rVV10 single point of a slab in our DFT code, 3 runs (120 to 246 atoms): 75 to 381 s each on 16 vCPUs (AMD EPYC)."]}